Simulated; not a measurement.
{"formula": "LiRhS4", "space_group": "P2_1/c", "property": "phonon spectrum", "method": {"name": "harmonic phonons by finite displacements in r²SCAN", "program": "The DFT code for the forces and phonopy 4.13 for the interpolation, with our own scripts for the force constants and sums", "known_error": "In our tests on crystals that r²SCAN makes metals without moments, the entropy at 298 K was typically 2% from the measured one and at worst 13% too low (13 crystals), the highest optical frequency at Γ, without any longitudinal shift, typically 4% and at worst 14% (14), and the zone's boundary wasn't tested."}, "notes": ["The force constants are from frozen waves at 8 distinct wavevectors, on a superlattice that is at least 11 Å across.", "The electrons are smeared by 0.15 eV, which weakens any anomaly that comes from the Fermi surface.", "The sums over the modes are given whether or not the crystal survives to each temperature, and leave out anharmonicity, thermal expansion and the electrons' part.", "The k-points can move a metal's low modes far: in our tests a denser mesh raised one by half in one metal, and made a large imaginary one real in another.", "An instability that the Fermi surface causes between the calculated wavevectors could be missed, as could a weak one to a uniform strain.", "The Debye temperature is that of a Debye spectrum with the same mean frequency, and can lie far from the usual one, which rests on the sound waves.", "The dispersion's lines are in the reciprocal axes of the conventional cell, and run from Γ up to the wave that doubles the primitive cell. A point with * is interpolated, which is least sure for the lowest branches, and can make a real mode imaginary.", "Wavevectors q are in the reciprocal axes of the conventional cell."], "caution": "Some of these results are doubtful; see the notes after them.", "values": {"has_imaginary_modes": false, "highest_frequency_cm-1": 496, "optical_frequencies_at_gamma_cm-1": [124, 135, 148, 152, 155, 197, 209, 219, 219, 229, 235, 267, 268, 278, 282, 288, 289, 296, 297, 308, 325, 334, 336, 343, 367, 367, 374, 411, 413, 420, 440, 485, 485], "frequencies_at_zone_boundary_cm-1": {"q = (1/2, 0, 0)": [74, 77, 107, 115, 128, 167, 169, 170, 174, 182, 221, 229, 242, 245, 248, 255, 264, 274, 276, 282, 299, 312, 336, 338, 344, 346, 351, 368, 369, 372, 413, 413, 421, 441, 493, 494], "q = (0, 1/2, 0)": [86, 86, 106, 106, 155, 155, 174, 174, 181, 181, 208, 208, 219, 219, 262, 262, 271, 271, 291, 291, 309, 309, 313, 313, 334, 334, 355, 355, 379, 379, 412, 412, 439, 439, 485, 485], "q = (0, 0, 1/2)": [88, 88, 103, 103, 156, 156, 181, 181, 188, 188, 202, 202, 220, 220, 256, 256, 274, 274, 293, 293, 302, 302, 320, 320, 334, 334, 350, 350, 368, 368, 422, 422, 440, 440, 486, 486], "q = (0, 1/2, 1/2)": [107, 107, 138, 138, 152, 152, 173, 173, 177, 177, 200, 200, 225, 225, 237, 237, 273, 273, 285, 285, 325, 325, 327, 327, 330, 330, 349, 349, 380, 380, 423, 423, 443, 443, 486, 486], "q = (1/2, 0, 1/2)": [124, 124, 141, 141, 150, 150, 162, 162, 175, 175, 208, 208, 226, 226, 260, 260, 270, 270, 274, 274, 309, 309, 330, 330, 344, 344, 357, 357, 370, 370, 418, 418, 440, 440, 496, 496], "q = (1/2, 1/2, 0)": [127, 127, 138, 138, 148, 148, 158, 158, 176, 176, 210, 210, 223, 223, 261, 261, 269, 269, 277, 277, 306, 306, 329, 329, 347, 347, 358, 358, 378, 378, 414, 414, 441, 441, 494, 494], "q = (1/2, 1/2, 1/2)": [147, 147, 152, 152, 154, 154, 163, 163, 174, 174, 189, 189, 213, 213, 255, 255, 272, 272, 275, 275, 319, 319, 324, 324, 347, 347, 359, 359, 378, 378, 418, 418, 445, 445, 496, 496]}, "dispersion_cm-1": {"(ζ, 0, 0)": {"ζ = 0": [0, 0, 0, 124, 135, 148, 152, 155, 197, 209, 219, 219, 229, 235, 267, 268, 278, 282, 288, 289, 296, 297, 308, 325, 334, 336, 343, 367, 367, 374, 411, 413, 420, 440, 485, 485], "ζ = 1/4*": [46, 48, 87, 128, 135, 149, 153, 162, 192, 199, 209, 223, 237, 240, 260, 264, 273, 275, 279, 284, 299, 307, 325, 335, 338, 341, 347, 368, 368, 373, 412, 413, 420, 441, 489, 489], "ζ = 1/2": [74, 77, 107, 115, 128, 167, 169, 170, 174, 182, 221, 229, 242, 245, 248, 255, 264, 274, 276, 282, 299, 312, 336, 338, 344, 346, 351, 368, 369, 372, 413, 413, 421, 441, 493, 494]}, "(0, ζ, 0)": {"ζ = 0": [0, 0, 0, 124, 135, 148, 152, 155, 197, 209, 219, 219, 229, 235, 267, 268, 278, 282, 288, 289, 296, 297, 308, 325, 334, 336, 343, 367, 367, 374, 411, 413, 420, 440, 485, 485], "ζ = 1/4*": [46, 56, 93, 118, 143, 151, 158, 159, 195, 202, 209, 212, 226, 228, 261, 267, 274, 276, 291, 292, 301, 303, 306, 323, 333, 338, 342, 371, 373, 374, 411, 412, 427, 441, 485, 485], "ζ = 1/2": [86, 86, 106, 106, 155, 155, 174, 174, 181, 181, 208, 208, 219, 219, 262, 262, 271, 271, 291, 291, 309, 309, 313, 313, 334, 334, 355, 355, 379, 379, 412, 412, 439, 439, 485, 485]}, "(0, 0, ζ)": {"ζ = 0": [0, 0, 0, 124, 135, 148, 152, 155, 197, 209, 219, 219, 229, 235, 267, 268, 278, 282, 288, 289, 296, 297, 308, 325, 334, 336, 343, 367, 367, 374, 411, 413, 420, 440, 485, 485], "ζ = 1/4*": [47, 56, 96, 117, 136, 156, 159, 167, 191, 200, 206, 213, 224, 234, 260, 264, 271, 280, 293, 294, 297, 303, 311, 321, 331, 337, 341, 367, 368, 371, 415, 418, 430, 440, 485, 486], "ζ = 1/2": [88, 88, 103, 103, 156, 156, 181, 181, 188, 188, 202, 202, 220, 220, 256, 256, 274, 274, 293, 293, 302, 302, 320, 320, 334, 334, 350, 350, 368, 368, 422, 422, 440, 440, 486, 486]}}, "density_of_states": {"bin_width_cm-1": 25, "percent_of_modes": [0, 0, 1, 2, 4, 6, 9, 7, 8, 3, 10, 7, 8, 9, 8, 3, 6, 5, 0, 6]}, "mean_frequency_cm-1": 279, "mean_frequency_by_element_cm-1": {"Li": 347, "Rh": 188, "S": 284}, "debye_temperature_of_the_mean_frequency_K": 534, "widest_gap_cm-1": 40, "branch_groups": [{"branches": 30, "range_cm-1": [0, 380], "kinetic_energy_percent": {"S": 66, "Rh": 20, "Li": 14}}, {"branches": 4, "range_cm-1": [411, 445], "kinetic_energy_percent": {"S": 57, "Li": 42}}, {"branches": 2, "range_cm-1": [485, 496], "kinetic_energy_percent": {"S": 99}}], "zero_point_energy_meV_per_atom": 51.8, "vibrational_free_energy_meV_per_atom": {"50 K": 52, "100 K": 50, "200 K": 41, "298 K": 22, "600 K": -73, "1000 K": -258}, "vibrational_entropy_J_per_K_mol_atoms": {"50 K": 0.9, "100 K": 4.6, "200 K": 14.0, "298 K": 21.9, "600 K": 37.8, "1000 K": 50.2}, "isochoric_heat_capacity_J_per_K_mol_atoms": {"50 K": 2.5, "100 K": 9.1, "200 K": 17.8, "298 K": 21.2, "600 K": 23.9, "1000 K": 24.6}, "isochoric_specific_heat_at_298_K_J_per_g_K": 0.534, "mean_on_site_force_constant_N_per_m": {"Li": 51, "Rh": 250, "S": 175}, "rms_displacement_along_one_axis_at_298_K_Å": {"Li": 0.117, "Rh": 0.061, "S": 0.075}, "rms_displacement_along_one_axis_at_0_K_Å": {"Li": 0.087, "Rh": 0.032, "S": 0.047}, "rms_displacement_by_axis_at_298_K_Å": {"Li": {"a": 0.12, "b": 0.119, "c": 0.112}, "Rh": {"a": 0.064, "b": 0.06, "c": 0.06}, "S": {"a": 0.075, "b": 0.077, "c": 0.075}}}, "structure": {"cell": {"a": 5.87, "b": 5.723, "c": 5.751, "beta": 91.01}, "sites": [["Li", "2a", 0, 0, 0], ["Rh", "2d", 0.5, 0, 0.5], ["S", "4e", 0.1117, 0.0949, 0.3987], ["S", "4e", 0.4047, 0.6108, 0.3873]], "relaxed_in": "r²SCAN", "starting_structure": "a guess, made by putting other elements into another crystal's structure, and relaxing or resizing it with learned potentials"}, "ground_state": {"method": "r²SCAN", "program": "dft", "energy_above_hull_meV_per_atom": 0, "magnetic_order": "none"}, "notes_on_the_results": {"notes": ["The zone's boundary is listed only where a wave doubles the cell. The softest mode there has 60% of its kinetic energy on Rh and 40% on S, and moves the atoms mostly along b.", "It's calculated as a metal, without LO–TO splitting, so if the real crystal has a gap, the top of each band of modes may be too low.", "The remaining notes are on the crystal's structure and ground state.", "The ground state's bands, in r²SCAN, touch or overlap only slightly, and that functional can close a real gap."]}, "run_times": {"this_property": ["r²SCAN single point, 92 runs: from 9 s (12 atoms, 384 k-points) to 87 s (24 atoms, 192 k-points) on 16 vCPUs, summing to 63 min.", "phonopy, phonon spectrum and thermal properties from given force constants (12 atoms): 2 s on 4 vCPUs (Intel Xeon).", "phonopy, phonon density of states from given force constants (12 atoms): 2 s on 4 vCPUs (Intel Xeon).", "phonopy, phonon dispersion from given force constants (12 atoms): 2 s on 4 vCPUs (Intel Xeon).", "Together these used 17 vCPU-hours."]}}